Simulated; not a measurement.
{"formula": "Lu6SeO12", "space_group": "R-3", "property": "band gap", "method": {"name": "HSE06, without phonons or spin–orbit coupling, but for the values that name the coupling", "program": "dft", "known_error": "In our tests on 150 semiconductors to which it gave 1 to 4 eV, HSE06 missed the measured gap by 0.3 eV on average, and was up to about 1 eV too narrow in ionic ones."}, "notes": ["HSE06's band edges were sought on its k-mesh, at points where the ground state's bands lie at or near their edges, and where its own levels pointed to a narrower gap. So a place that symmetry doesn't fix is usually taken from those bands, and is only rough.", "The change that spin–orbit coupling makes to the gap is from HSE06 made self-consistent with it.", "Coordinates of k are in the reciprocal axes of the conventional cell."], "structure": {"cell": {"a": 9.487, "c": 9.09}, "sites": [["Lu", "18f", 0.044, 0.2558, 0.644], ["Se", "3a", 0, 0, 0], ["O", "18f", 0.0327, 0.2249, 0.4017], ["O", "18f", 0.0429, 0.1801, 0.8908]], "relaxed_in": "r²SCAN", "starting_structure": "a guess, made by putting other elements into another crystal's structure, and relaxing or resizing it with learned potentials"}, "values": {"band_gap_eV": 3.63, "gap_type": "indirect", "valence_top_at": "near k = (0.38, −0.32, 0.25)", "conduction_bottom_at": "Γ", "least_direct_gap_eV": 3.73, "least_direct_gap_at": "Γ", "band_gap_with_spin_orbit_eV": 3.62, "least_direct_gap_with_spin_orbit_eV": 3.7}, "ground_state": {"method": "r²SCAN", "program": "dft", "energy_above_hull_meV_per_atom": 0, "band_gap_eV": 2.27, "magnetic_order": "none"}, "run_times": {"this_property": ["HSE06 single point with band energies (19 atoms, 54 k-points, bands at 3 k-points): 80 s on 16 vCPUs (Intel Xeon).", "r²SCAN+SOC single point with band energies (19 atoms, 54 k-points, with a search for the band edges over many further k-points): 23 s on 16 vCPUs (Intel Xeon).", "HSE06+SOC single point with band energies (19 atoms, 54 k-points, bands at 1 k-point): 4.4 min on 32 vCPUs (Intel Xeon).", "Together these used 2.8 vCPU-hours."]}}